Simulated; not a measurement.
{"property": "ideal shear strength", "host": "Ru", "host_structure": "fcc", "load": "shear on (1 1 1) along [1 1 -2]", "hydrostatic_pressure_GPa": 8, "series": ["The ideal strength of fcc Ru in shear on (1 1 1) along [1 1 -2], by pressure"], "definition": "The crystal's (1 1 1) planes, whose normal is z, are sheared evenly towards [1 1 -2], which is x, with its atoms and the other five stresses relaxed. The pressure, which is negative in tension, is applied first and kept. Strains are from that state, and stresses are beyond it. The ideal strength is the first peak of the true stress against the engineering strain, along a path that keeps the cell's periodicity and the symmetry that the load leaves. It is an upper bound for a crystal with no defects, and real ones usually fail far below it.", "method": "r²SCAN, PBEsol and RPBE each relaxed the crystal and followed its own path, in VASP 6.6.1 (a patched build), in a cell of 1 atom with 19,683 k-points and Methfessel–Paxton smearing of 0.16 eV. All values are from plane waves to 600 eV and the PAW dataset Ru_sv_GW. Stresses were corrected for the basis's Pulay stress. An optimiser of ours relaxed whatever the load's symmetry leaves free, until what was left should change the stress by about 1% or 0.02 GPa, though a point, even the peak, can be some 6% high where the crystal is about to give way. The highest point was then nudged, within that symmetry, and relaxed again more tightly. A fall of under 2% or 0.12 GPa isn't counted as a peak. The peak is the highest calculated point, so its strain can be off by half a step, and its stress can be about 2% low. The runs had no spin, and at the highest stress a start from parallel moments found no lower state. r²SCAN's path was tested near its highest stress, and further back if it was unstable there. The test took the phonons by finite displacements (Phonopy), at the 32 wavevectors of a supercell of 32 atoms with 216 k-points, and long waves in every direction from the elastic constants under that stress. It misses instabilities at other wavevectors, and any that has healed by that strain. Wavevectors are in the conventional cell's reciprocal vectors. There is no spin–orbit coupling, zero-point motion or temperature.", "known_errors": "Values of this sort haven't been checked against measurements. In a sample of cases, a finer k-mesh with less smearing moved most peaks by under 1%, but several metals' by up to 7%. Where a curve pauses, the mesh can also decide whether that pause counts as the first peak, and so change the value severalfold. Single points in a second code, our DFT code, on the same structures gave most peak stresses within 2%, and all over 1 GPa within 6%. A metal's first slope is less certain than its peak. ", "peak_stress_GPa": {"r2SCAN": 25.4, "PBEsol": 26.1, "RPBE": 23.0}, "agreement": "The methods span 3.1 GPa, or 12% of their mean size.", "strain_at_the_peak_percent": {"r2SCAN": 21.0, "PBEsol": 21.0, "RPBE": 21.0}, "how_the_path_ends": {"r2SCAN, PBEsol and RPBE": "The stress passes through a smooth peak."}, "earlier_instability": "In r²SCAN the path becomes unstable at about 10.1% strain and 16.0 GPa, which is 63% of its highest stress, by a soft phonon at q = (0.5, 0.5, 0.5). Beyond that the crystal would leave this path. It may fail there, or turn into a less symmetric form that carries more, which wasn't followed.", "unstrained_crystal": {"space_group": "Fm-3m (225)", "conventional_cell_to_which_the_indices_refer": {"r2SCAN": {"a_ang": 3.756}, "PBEsol": {"a_ang": 3.741}, "RPBE": {"a_ang": 3.796}}, "structure_r2SCAN": {"cell_ang": [[-0.767, 1.328, 2.169], [-0.767, -1.328, 2.169], [1.533, 0.0, 2.169]], "atoms_ang": ["Ru 0.000 0.000 0.000"]}}, "path_r2SCAN": {"columns": ["strain_percent", "stress_GPa", "enthalpy_meV_per_atom", "volume_change_percent", "strain_along_z_percent", "the_Ru–Ru_bond_that_stretches_most_ang"], "rows": ["0.0 | 0.0 | 0.0 | 0.0 | 0.0 | 2.656", "1.4 | 2.26 | 1.3 | 0.0 | 0.0 | 2.672", "3.5 | 5.5 | 8.1 | 0.1 | 0.1 | 2.697", "7.0 | 11.1 | 32.2 | 0.2 | 0.2 | 2.741", "10.5 | 16.6 | 72.7 | 0.4 | 0.4 | 2.789", "14.0 | 21.1 | 128.1 | 0.7 | 0.8 | 2.84", "17.5 | 24.2 | 194.6 | 1.1 | 1.2 | 2.893", "21.0 | 25.4 | 267.8 | 1.5 | 1.7 | 2.948", "24.5 | 24.6 | 341.6 | 1.9 | 2.1 | 3.004"]}, "tests_of_stability_r2SCAN": {"columns": ["strain_percent", "lowest_phonon", "stiffness_of_the_softest_long_wave_GPa"], "rows": ["7.0 | 2.51 THz at q = (0.5, 0.5, 0.5) | 139.2", "10.5 | 0.88i THz at q = (0.5, 0.5, 0.5) | 137.8", "14.0 | 3.06i THz at q = (0.5, 0.5, 0.5) | 106.8", "21.0 | 5.34i THz at q = (0.5, 0.5, 0.5) | 6.6"]}, "path_PBEsol_strain_percent_and_stress_GPa": "0.0 0.0; 1.4 2.29; 3.5 5.66; 7.0 11.5; 10.5 17.1; 14.0 21.7; 17.5 24.8; 21.0 26.1; 24.5 25.2", "path_RPBE_strain_percent_and_stress_GPa": "0.0 0.0; 1.4 2.06; 3.5 5.06; 7.0 10.2; 10.5 15.1; 14.0 19.1; 17.5 21.8; 21.0 23.0; 24.5 22.2", "at_the_highest_stress_r2SCAN": {"space_group": "C2/m (12)", "stresses_xx_yy_zz_yz_xz_xy_GPa_tension_positive": [0.02, 0.03, 0.02, 0.0, 25.4, 0.0], "bonds_in_the_cell_with_their_lengths_unstrained_and_here_ang": ["1 Ru–Ru: 2.66 to 2.95", "1 Ru–Ru: 2.66 to 2.71", "2 Ru–Ru: 2.66 to 2.63", "2 Ru–Ru: 2.66 to 2.60"], "structure": {"cell_ang": [[-0.295, 1.354, 2.204], [-0.295, -1.354, 2.204], [1.957, 0.0, 2.204]], "atoms_ang": ["Ru 0.000 0.000 0.000"]}}, "run_times": ["r²SCAN relaxation of the crystal, in VASP, 2 runs (1 atoms): 65 to 188 s each on 16 vCPUs (AMD EPYC).", "r²SCAN relaxations along the path, in VASP, 2 runs (1 atoms): 947 to 1,311 s each on 16 vCPUs (AMD EPYC).", "r²SCAN single point at the peak, and a trial of moments, in VASP (1 atoms): 859 s on 16 vCPUs (AMD EPYC).", "r²SCAN phonons and stiffness of the unstrained crystal, in VASP (32 atoms): 2,394 s on 32 vCPUs (AMD EPYC).", "r²SCAN phonons and stiffness of the strained crystal, in VASP, 4 runs (32 atoms): 4,578 to 7,194 s each on 32 vCPUs (AMD EPYC, Intel Xeon).", "PBEsol relaxation of the crystal, in VASP (1 atoms): 32 s on 16 vCPUs (AMD EPYC).", "PBEsol relaxations along the path, in VASP (1 atoms): 900 s on 16 vCPUs (Intel Xeon).", "RPBE relaxation of the crystal, in VASP (1 atoms): 26 s on 16 vCPUs (Intel Xeon).", "RPBE relaxations along the path, in VASP (1 atoms): 1,041 s on 16 vCPUs (AMD EPYC)."]}